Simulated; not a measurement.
{"reaction": "WH2Cp2 + HCl → WH2CpCl + CpH", "what": "Protolysis in the gas: the Cl of HCl takes the place of Cp on W, and that leaves with its H.", "abbreviations": {"CpH": "cyclopentadiene, C5H6", "Cp": "cyclopentadienyl, C5H5"}, "about": "One reaction of two uncharged molecules in the gas. The first is a precursor for atomic layer or chemical vapour deposition, a fragment of one or the product of its earlier exchanges, and the other a co-reactant, etchant, by-product or radical that it may meet. Such reactions run where doses overlap, and are only analogues of those on a surface. The reaction was listed by rule, so the same pair may react faster in another way, and its molecules may never have been made. Each is taken as a monomer, though some, such as BH3 and many of Al's, dimerise. Formulas show which atoms are joined, and no multiple bonds.", "method": {"program": "PySCF 2.15.1, in Gaussian basis sets with density fitting. Elements beyond Kr have scalar-relativistic core potentials, and lighter ones no relativity.", "search": "The learned potential OrbMol-v2 searched each molecule's shapes, conformers and spins. It sought the path from random guesses with the bonds half made, and by drawing the free molecules together, and followed each saddle down on both sides. Isomers of one complex are taken to interconvert freely.", "structures": "The lowest few forms of each molecule and the lowest path's saddles were relaxed in ωB97X-D3(BJ), in def2-TZVP with def2-SVP on C and H. So were that path's intermediates, and the reactants' complex and the deepest one where the potential binds them by over 34 kJ/mol, in one whole spin. That functional also gave the harmonic vibrations (by finite differences), the dipoles, the Mayer bond orders and the Hirshfeld charges, whose free atoms are spherical, spin-restricted Hartree–Fock ones.", "energies": "Single points on those structures in def2-TZVPD, with no counterpoise correction. ωB97M-V is the main method, and each molecule has the spin that is lowest in it. Open shells are unrestricted, and so is a singlet saddle, pair's complex or molecule with a partly filled d shell, where ωB97X-D3(BJ) finds that lower. Those states were tested for stability only in that functional, from which the others start. The d⁰ molecules of Cr, Ru and Os were tested too, unless a doubt says otherwise, but are taken as open shells only where all four functionals prefer that by 8 kJ/mol or more, since exact exchange favours it. Other singlet molecules are restricted and untested. r²SCAN has no exact exchange, and usually puts barriers too low. Spin–orbit coupling is left out, but for the levels of free O, OH and halogen atoms, which are from separate first-order PBE0 runs in our DFT code.", "thermal_terms": "Ideal gases at 1 bar, of rigid rotors with unscaled harmonic vibrations, each in one conformer. The entropy of modes under about 100 cm⁻¹ is damped by Grimme's formula. All the methods share these terms.", "rates": "Transition-state theory from the free reactants over each saddle, with Eckart's tunnelling. That is in series with their meeting, as hard spheres 5 Å across, and with the products' parting, by detailed balance with such a meeting (or for a single product, with its falling apart at kT/h). They're forward rates, in the limit of high pressure, with any complex in a steady state. An error of 10 kJ/mol changes one eightfold at 300 °C. The shared entropies' error can be tenfold too, and isn't in the spread."}, "known_errors": ["Against measurements on small molecules, ωB97M-V missed three of our five marks. Its reaction enthalpies are off by 7 kJ/mol on average (8%) in 27 cases with no transition metal, which passed, and by 20 (24%) in 14 with one, which missed. Its 16 rates of abstraction are off threefold on average, which passed. Its 12 other rates are off twentyfold, and their changes between like cases by 106%, which missed. The worst are its only two of transition metals: Ti(NMe2)4 with NH3 is ten million times too slow, for no known reason, and Fe(CO)4 with H2, which changes spin, 20,000 times too fast. Its 20 activation energies are off by 7 kJ/mol (42%), which missed. In that order CCSD(T), which lacks that Ti case, is off by 6%, 16%, elevenfold, eightfold and 21%. Four more cases have no calculated rate. Nearly all the rates are of silanes and germanes, and none is of Mo, W, Ru, Rh or Ir, nor of an exchange between centres, a silylation, an addition to an oxo or a transfer of O.", "In 47 random cases with a rate, most of them small, a separate search from other random starts gave one over ten times higher in 1 (2%), by 300,000 times, and over ten times lower in 2.", "DFT refines only the potential's lowest saddle for a stage, unless that fails. "], "molecules": {"WH2Cp2": {"spin": "singlet", "reacting_bonds": ["W–C 2.22 Å, order 0.55; summed over that group's 5 donor atoms, 2.46"], "charges_e": ["W +0.17"], "dipole_D": 1.55, "symmetry_number": 2}, "HCl": {"spin": "singlet", "reacting_bonds": ["H–Cl 1.28 Å, order 0.99"], "dipole_D": 1.26, "symmetry_number": 1}, "WH2CpCl": {"spin": "singlet", "reacting_bonds": ["W–Cl 2.25 Å, order 1.12"], "charges_e": ["W +0.28"], "dipole_D": 3.14, "symmetry_number": 1}, "CpH": {"spin": "singlet", "reacting_bonds": ["H–C 1.11 Å, order 0.92"], "dipole_D": 0.49, "symmetry_number": 2}}, "reaction_enthalpy_at_298_K_kJ_mol": {"ωB97M-V": 120.3, "PW6B95-D3(BJ)": 124.8, "PBE0-D3(BJ)": 122.1, "r²SCAN-D4": 108.0, "range": "16.8 kJ/mol, 14% of their mean size", "signs": "agree"}, "of_which_zero_point_kJ_mol": 3.7, "reaction_entropy_at_298_K_J_mol_K": 57.4, "ωB97M-V_reaction_free_energy_at_1_bar_kJ_mol": {"100 °C": 98.8, "200 °C": 93.2, "300 °C": 87.7, "400 °C": 82.3}, "paths": [{"whole_spin": "singlet", "tries": 288, "path": "The lowest found. A lower one may exist.", "stages": [{"saddle_between": "the reactants' complex and the products' complex, by descents on the potential, whose saddle is like this one", "imaginary_mode_cm-1": "299i", "enthalpy_over_the_free_reactants_at_298_K_kJ_mol": {"ωB97M-V": 110.7, "PW6B95-D3(BJ)": 100.9, "PBE0-D3(BJ)": 100.4, "r²SCAN-D4": 92.4, "range": "18.3 kJ/mol, 18% of their mean size", "signs": "agree"}, "of_which_zero_point_kJ_mol": 14.0, "entropy_at_298_K_J_mol_K": -139.6, "parting": ["W–C 2.19 Å, order 0.75; summed over that group's 5 donor atoms, 2.51", "H–Cl 2.26 Å, order 0.06"], "forming": ["W–Cl 3.32 Å, order 0.37", "H–C 1.13 Å, order 0.82"], "other_bonds_between_the_two": ["W–H 2.34 Å, order 0.14"], "charge_on_the_first_reactants_atoms_e": 0.5, "structure_Å": "W 0.00 0.00 0.00; C -0.04 1.27 -1.87; H -0.54 2.23 -1.95; C -0.59 0.04 -2.28; H -1.60 -0.11 -2.65; C 0.35 -0.99 -2.03; H 0.18 -2.05 -2.22; C 1.54 -0.40 -1.50; H 2.47 -0.91 -1.26; C 1.43 1.11 -1.59; H 2.16 1.63 -2.24; C 0.87 -1.66 1.34; H 1.86 -2.05 1.12; C 0.60 -0.57 2.21; H 1.37 0.02 2.71; C -0.79 -0.31 2.18; H -1.30 0.48 2.73; C -1.41 -1.27 1.32; H -2.47 -1.37 1.13; C -0.38 -2.11 0.80; H -0.54 -2.96 0.13; H -0.56 1.54 0.49; H -1.62 0.04 -0.39; Cl 3.06 0.74 1.06; H 1.69 1.52 -0.56"}], "lowest_complexes_found": [{"what": "the reactants' complex", "enthalpy_over_the_free_reactants_at_298_K_kJ_mol": {"ωB97M-V": -33.5, "PW6B95-D3(BJ)": -33.6, "PBE0-D3(BJ)": -38.9, "r²SCAN-D4": -37.5, "range": "5.4 kJ/mol, 15% of their mean size", "signs": "agree"}, "entropy_at_298_K_J_mol_K": -126.4, "parting": ["W–C 2.23 Å, order 0.54; summed over that group's 5 donor atoms, 2.50", "H–Cl 1.32 Å, order 0.86"], "forming": ["W–Cl 3.94 Å, order 0.05", "H–C 2.74 Å, order 0.00"], "charge_on_the_first_reactants_atoms_e": 0.1}]}], "rates": {"°C": [100, 200, 300, 400], "log10_rate_constant_cm3_per_molecule_and_s": {"ωB97M-V": [-29.2, -25.8, -23.6, -22.0], "PW6B95-D3(BJ)": [-27.8, -24.7, -22.7, -21.2], "PBE0-D3(BJ)": [-27.8, -24.7, -22.6, -21.2], "r²SCAN-D4": [-26.7, -23.8, -21.9, -20.6], "range": [2.5, 2.0, 1.7, 1.4]}, "ωB97M-V_log10_chance_per_collision": [-19.8, -16.4, -14.2, -12.7], "ωB97M-V_limited_at_300_°C_by": "a saddle", "ωB97M-V_tunnelling_factor_at_the_highest_saddle": [1.0, 1.0, 1.0, 1.0]}, "doubts": ["Some of these results are doubtful; see the notes after them."], "notes_on_the_results": {"doubts": ["Only one of the two searches found the lowest saddle, and it found no other near it. So this pair's saddles are easily missed, and a far lower one may exist."]}, "run_times": ["search over shapes, conformers and spins, with the learned potential OrbMol-v2, 4 runs (2 to 23 atoms): 10 to 240 s each on 4 vCPUs (AMD EPYC).", "ωB97X-D3(BJ) relaxations and vibrations, and single points in four functionals, in PySCF, 2 runs (14 to 23 atoms): 1,066 to 2,770 s each on 8 vCPUs (Intel Xeon).", "ωB97X-D3(BJ) relaxations and vibrations, and single points in four functionals, in PySCF, 2 runs (2 to 11 atoms): 8 to 154 s each on 4 vCPUs (AMD EPYC).", "search for a reaction's path, with the learned potential OrbMol-v2, 2 runs (25 atoms): 1,194 to 2,928 s each on 16 vCPUs (AMD EPYC).", "ωB97X-D3(BJ) saddle search and vibrations, and single points in four functionals, in PySCF (25 atoms): 2,986 s on 8 vCPUs (Intel Xeon).", "ωB97X-D3(BJ) relaxation of a complex, its vibrations, and single points in four functionals, in PySCF (25 atoms): 2,835 s on 8 vCPUs (AMD EPYC)."]}